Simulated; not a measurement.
{"formula": "BaAl2SiS6", "space_group": "P1", "property": "Raman spectrum", "method": {"name": "harmonic modes at Γ, from force constants, Born charges and Raman tensors by perturbation theory in r²SCAN, with Placzek's formula for a powder's areas at 532 nm and 300 K, off resonance", "program": "The DFT code, with our own scripts for the modes, their symmetries and their areas", "known_error": "In our tests on 40 insulators, half of 110 measured Raman lines were met within 1.4%, and nine in ten within 7%; the line of largest area was the one that is measured strongest in 8 of 10 crystals (whose spectra we took from memory), and no efficiency was set against a measured one."}, "notes": ["Strongest means of largest area. Widths aren't calculated, and a narrow line may stand taller.", "Only a few kinds of bond are examined in naming a mode's motion, so it may also stretch others.", "Stability away from Γ wasn't calculated.", "The remaining notes are on the crystal's structure and ground state.", "The gap in r²SCAN is typically 20 to 30% too narrow, by our tests."], "values": {"lines_allowed_by_symmetry": 27, "strongest_line_cm-1": 324, "strongest_line_percent_of_area": 36, "strongest_line_efficiency_1e-9_per_cm_per_sr": 410, "total_efficiency_1e-9_per_cm_per_sr": 1100, "lines": [{"frequency_cm-1": 59, "symmetry": "A", "area_percent_of_strongest": 2, "kinetic_energy_and_motion": "Ba 66%, S 24%"}, {"frequency_cm-1": 62, "symmetry": "A", "area_percent_of_strongest": 3, "kinetic_energy_and_motion": "Ba 66%, S 23%"}, {"frequency_cm-1": 70, "symmetry": "A", "area_percent_of_strongest": 2, "kinetic_energy_and_motion": "Ba 66%, S 23%"}, {"frequency_cm-1": 122, "symmetry": "A", "area_percent_of_strongest": 2, "kinetic_energy_and_motion": "S 89%"}, {"frequency_cm-1": 134, "symmetry": "A", "area_percent_of_strongest": 10, "kinetic_energy_and_motion": "S 85%"}, {"frequency_cm-1": 138, "symmetry": "A", "area_percent_of_strongest": 2, "kinetic_energy_and_motion": "S 90%"}, {"frequency_cm-1": 145, "symmetry": "A", "area_percent_of_strongest": 4, "kinetic_energy_and_motion": "S 96%"}, {"frequency_cm-1": 147, "symmetry": "A", "area_percent_of_strongest": 15, "kinetic_energy_and_motion": "S 82%"}, {"frequency_cm-1": 165, "symmetry": "A", "area_percent_of_strongest": 7, "kinetic_energy_and_motion": "S 67%, Al 24%"}, {"frequency_cm-1": 197, "symmetry": "A", "area_percent_of_strongest": 8, "kinetic_energy_and_motion": "S 69%, Al 29%"}, {"frequency_cm-1": 205, "symmetry": "A", "area_percent_of_strongest": 7, "kinetic_energy_and_motion": "S 77%, Al 16%"}, {"frequency_cm-1": 210, "symmetry": "A", "area_percent_of_strongest": 13, "kinetic_energy_and_motion": "S 80%, Al 17%"}, {"frequency_cm-1": 224, "symmetry": "A", "area_percent_of_strongest": 14, "kinetic_energy_and_motion": "S 67%, Al 24%"}, {"frequency_cm-1": 236, "symmetry": "A", "area_percent_of_strongest": 13, "kinetic_energy_and_motion": "S 70%, Si 18%"}, {"frequency_cm-1": 248, "symmetry": "A", "area_percent_of_strongest": 29, "kinetic_energy_and_motion": "S 67%, Al 18%"}, {"frequency_cm-1": 324, "symmetry": "A", "area_percent_of_strongest": 100, "kinetic_energy_and_motion": "S 95%"}, {"frequency_cm-1": 353, "symmetry": "A", "area_percent_of_strongest": 4, "kinetic_energy_and_motion": "S 93%; stretches Al–S"}, {"frequency_cm-1": 390, "symmetry": "A", "area_percent_of_strongest": 20, "kinetic_energy_and_motion": "S 88%"}, {"frequency_cm-1": 403, "symmetry": "A", "area_percent_of_strongest": 2, "kinetic_energy_and_motion": "Al 51%, S 49%; stretches Al–S"}, {"frequency_cm-1": 419, "symmetry": "A", "area_percent_of_strongest": 2, "kinetic_energy_and_motion": "Al 51%, S 48%; stretches Al–S"}, {"frequency_cm-1": 445, "symmetry": "A", "area_percent_of_strongest": 2, "kinetic_energy_and_motion": "S 51%, Al 47%; stretches Al–S"}, {"frequency_cm-1": 455, "symmetry": "A", "area_percent_of_strongest": 6, "kinetic_energy_and_motion": "Al 57%, S 42%; stretches Al–S"}, {"frequency_cm-1": 466, "symmetry": "A", "area_percent_of_strongest": 3, "kinetic_energy_and_motion": "Al 54%, S 46%; stretches Al–S"}, {"frequency_cm-1": 478, "symmetry": "A", "area_percent_of_strongest": 2, "kinetic_energy_and_motion": "Al 68%, S 31%; stretches Al–S"}, {"frequency_cm-1": 505, "symmetry": "A", "area_percent_of_strongest": 2, "kinetic_energy_and_motion": "Si 60%, S 36%; stretches Si–S"}, {"frequency_cm-1": 530, "symmetry": "A", "area_percent_of_strongest": "<1", "kinetic_energy_and_motion": "Si 63%, S 34%; stretches Si–S"}, {"frequency_cm-1": 542, "symmetry": "A", "area_percent_of_strongest": "<1", "kinetic_energy_and_motion": "Si 61%, S 35%; stretches Si–S"}], "optical_modes_by_where_symmetry_allows_them": {"Raman and infrared": "27A"}, "mean_electronic_permittivity": 4.65}, "structure": {"cell": {"a": 6.157, "b": 6.241, "c": 6.398, "alpha": 99.28, "beta": 103.82, "gamma": 98.17}, "sites": [["Ba", "1a", 0, 0, 0], ["Al", "1a", 0.5247, 0.3865, 0.8238], ["Al", "1a", 0.7869, 0.5255, 0.4163], ["Si", "1a", 0.3699, 0.8133, 0.556], ["S", "1a", 0.1092, 0.5936, 0.2998], ["S", "1a", 0.2458, 0.1172, 0.5817], ["S", "1a", 0.4219, 0.7231, 0.8681], ["S", "1a", 0.5653, 0.2629, 0.1372], ["S", "1a", 0.6788, 0.858, 0.4637], ["S", "1a", 0.8582, 0.4332, 0.7454]], "relaxed_in": "r²SCAN", "starting_structure": "a guess, made by putting other elements into another crystal's structure, and relaxing or resizing it with learned potentials"}, "ground_state": {"method": "r²SCAN", "program": "dft", "energy_above_hull_meV_per_atom": 0, "magnetic_order": "none"}, "notes_on_the_results": {"notes": ["In the vibration at 324 cm⁻¹, with the largest move of an atom taken as 0.1 Å, the first-order changes of length include +0.01 to +0.03 Å for Si–S (2.12 to 2.14 Å long, and changing most at 2.12), +0.04 to +0.06 Å for Al–S (2.22 to 2.29 Å long, and changing most at 2.29) and −0.08 to +0.02 Å for Ba–S (3.43 to 4.08 Å long, and changing most at 3.51).", "For the three strongest lines, the sites with at least 15% of the kinetic energy are: S6 (27%), S3 (23%) and S5 (22%) in the A line at 324 cm⁻¹; S2 (32%) and S4 (15%) in the A line at 248 cm⁻¹; S3 (23%), S5 (21%), S2 (18%) and S1 (16%) in the A line at 390 cm⁻¹. An element's sites are numbered in the structure's order.", "Polar modes are given at their transverse frequencies, with only the Raman area that is scattered within about 15 cm⁻¹ of those. Their longitudinal and oblique waves scatter at other frequencies, up to 567 cm⁻¹, and are left out of the lines, the total and the shares."]}, "run_times": {"this_property": ["r²SCAN DFPT Γ-point phonons, permittivity and Born charges with their ground state (10 atoms, 48 k-points, further k-points of its own for the field's response): 27 s on 16 vCPUs (AMD EPYC).", "r²SCAN DFPT Raman tensors and χ⁽²⁾ with their ground state (10 atoms, 3×3×3 k-mesh, 4×4×4 k-mesh for the density and further k-points of its own for the field's response): 3.0 min on 16 vCPUs (AMD EPYC).", "Together these used 56 vCPU-minutes."]}}